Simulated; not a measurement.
{"formula": "Ag3SbF12", "space_group": "P-1", "property": "effective masses", "method": {"name": "r²SCAN without spin–orbit coupling or phonons, as the bare bands' conductivity masses, averaged over each edge's carriers at 300 K", "program": "The DFT code and BoltzTraP2 26.3.1", "known_error": "We have no test on magnets or on bands as narrow as its holes', whose masses depend strongly on the functional, and whose real carriers often hop as small polarons."}, "notes": ["A carrier's mass is the harmonic mean over directions.", "The distance to the next band is the least at one k-point, among the states within 0.1 eV of the edge.", "A density-of-states mass is that of one band with both spins which would hold as many carriers.", "The moments are held in their order, which a real crystal may have lost at 300 K. Another order, even of nearly the same energy, can halve or double a heavy mass.", "Coordinates of k are in the reciprocal axes of the conventional cell.", "The remaining notes are on the crystal's structure and ground state.", "r²SCAN can choose the wrong magnetic order, or give one to a crystal that really has none."], "caution": "Some of these results are doubtful; see the notes after them.", "structure": {"cell": {"a": 5.321, "b": 5.751, "c": 7.857, "alpha": 80.23, "beta": 84.71, "gamma": 87.17}, "sites": [["Ag", "1a", 0, 0, 0], ["Ag", "1b", 0, 0, 0.5], ["Ag", "1e", 0.5, 0.5, 0], ["Sb", "1h", 0.5, 0.5, 0.5], ["F", "2i", 0.1045, 0.0048, 0.7432], ["F", "2i", 0.186, 0.6654, 0.0718], ["F", "2i", 0.2332, 0.3583, 0.414], ["F", "2i", 0.336, 0.2019, 0.0571], ["F", "2i", 0.2991, 0.5129, 0.708], ["F", "2i", 0.3686, 0.8062, 0.4087]], "relaxed_in": "r²SCAN", "starting_structure": "a guess, made by putting other elements into another crystal's structure, and relaxing or resizing it with learned potentials"}, "values": {"electron_mass_mₑ": 0.71, "electron_masses_by_direction_mₑ": {"along c": 0.25, "at 6° from the normal to the ac plane": 6.6, "at 8° from the normal to the bc plane": 20}, "electron_density_of_states_mass_mₑ": 1.5, "effective_density_of_conduction_states_at_300_K_per_cm3": 4.8e+19, "conduction_bottom_at": "zone-boundary point k = (0, 0, 0.5)", "distance_to_the_next_conduction_band_of_its_spin_eV": 0.81, "distance_to_the_conduction_bottom_of_the_other_spin_eV": 0.12, "hole_mass_mₑ": 3.6, "hole_masses_by_direction_mₑ": {"at 10° from a": 1.9, "at 20° from b": 6.2, "at 15° from the normal to the ab plane": 7.7}, "hole_density_of_states_mass_mₑ": 4.2, "effective_density_of_valence_states_at_300_K_per_cm3": 2.2e+20, "valence_top_at": "near k = (0.43, 0.35, −0.03)", "distance_to_the_next_valence_band_of_its_spin_eV": 0.58, "distance_to_the_valence_top_of_the_other_spin_eV": 0.17}, "ground_state": {"method": "r²SCAN", "program": "dft", "energy_above_hull_meV_per_atom": 2, "magnetic_order": "ferrimagnetic"}, "notes_on_the_results": {"notes": ["HSE06 puts the valence top at zone-boundary point k = (0.5, 0, 0), so the holes' masses may differ from these.", "The gap of these bands, 0.22 eV, is well under HSE06's, 1.58, so a light band's mass is probably too light.", "The remaining notes are on the crystal's structure and ground state.", "Its opposed Ag moments are equal, as in an antiferromagnet, and it counts as ferrimagnetic only because no symmetry relates their sites.", "Without a U, the gap in r²SCAN of a compound with moments on an open d shell can be several times too narrow."]}, "run_times": {"this_property": ["r²SCAN single point with band energies, 6 runs (16 atoms, 168 k-points, spin-polarised): from 18 s (bands at 1 k-point) to 50 s (bands at 320 k-points) on 16 vCPUs (AMD EPYC), summing to 3.8 min.", "BoltzTraP2, band interpolation and Boltzmann transport (16 atoms, 5 bands, 641 irreducible k-points): 8 s on 4 vCPUs (AMD EPYC).", "Together these used 61 vCPU-minutes."]}}